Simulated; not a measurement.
{"material": "I4mm BaSrTi₂O₆(110) [perovskite (100)] on Pmc2₁ InGaN₂(100) [wurtzite (11-20)]", "family": "junctions of semiconductors and insulators", "design": {"substrate": "InGaN2", "film": "BaSrTi2O6", "fit": 1}, "method": "One abrupt interface between two stoichiometric slabs in vacuum, at 0 K, with the film strained to the substrate. Indices are on the axes of each space group's standard setting. Each crystal was relaxed beforehand in r²SCAN+rVV10 in VASP. The learned potential PET-MAD ranked its faces and endings, and with D3 chose the arrangement, and but for magnetic metals and some other magnets set the film's thinning and inner displacements and each slab's far face, which DFT holds as they are. r²SCAN+rVV10 in our DFT code (PAW, 480 eV, dipole correction) relaxed up to 6 Å on each side of the interface, and the same atoms of each slab alone, for up to three pairs of endings. The values are those of the pair with the highest work of separation less the cost of its two cuts, which is the potential's less what the bare slabs gain in DFT. Band edges are those of the unstrained bulk crystals in HSE06, plus any spin–orbit shift from r²SCAN in VASP, lined up by the atoms' potentials in each slab's middle, and followed to the interface along any field there.", "check_against_measurements": {"summary": "The valence offsets were compared with published measurements on 103 pairs, whatever face was measured, and the conduction offsets on 40, many of them derived from measured gaps. They were 0.91 and 0.93 eV off (root mean square). Half of the valence offsets were within 0.38 eV, but 19 missed by over 1 eV, and the worst by 3.9 eV. Sorted afterwards, those with a face that is said to be made neutral by a partly filled plane, or with a warning of a field, did no better than predicting no change, and those with a gap of over 6 eV were about 1.2 eV off. The work and the dipole are unchecked. About a fifth of the library was added after this comparison: most of its magnets, ordered alloys and semimetals, every crystal of over 24 atoms, and those with Pr, Nd or a noble gas.", "properties": {"valence offset": {"bar": "missed, with a mean error in a change of 0.92 eV, against a bar of 0.35 and 1.76 for predicting no change", "least_change_taken_as_resolved": "0.95 eV"}, "conduction offset": {"bar": "missed, with a mean error in a change of 0.70 eV, against a bar of 0.35 and 1.42 for predicting no change", "least_change_taken_as_resolved": "0.95 eV"}}}, "known_limit": "Our DFT code often warns that a k-mesh, which is shifted off Γ, lacks the crystal's symmetry. For 107 bulk crystals with that warning, the HSE06 gaps were within 0.1 eV of VASP's. Its effect on the slabs is untested.", "warnings": ["Under this face, InGaN₂'s ordered cell has planes with unlike shares of In and Ga, where a random alloy's are alike. So its bare levels and the values belong to this ordering and ending, and needn't be the alloy's.", "InGaN₂ is a small ordered cell, which stands for a crystal whose mixed atoms are usually disordered. Its gap and band edges may differ from a random one's by a few tenths of an eV.", "BaSrTi₂O₆ is a small ordered cell, which stands for a crystal whose mixed atoms are usually disordered. Its gap and band edges may differ from a random one's by a few tenths of an eV.", "Nothing tests how far the two crystals would react in time, or whether this interface could be grown. Other faces, endings or oxygen contents can give very different values."], "substrate": {"formula": "InGaN2", "space_group": "Pmc2_1", "lattice_lengths_A": [3.341, 5.848, 5.45], "face": "(100)", "cells_in_the_ending": 1, "outer_planes_before_relaxing": "In₂N₂, Ga₂N₂ at 1.7 Å", "on_the_relaxed_bare_face": "each element's outermost atom lies at a depth of 0.0 Å for N, 0.1 Å for In and 1.6 Å for Ga", "hse06_gap_eV": 1.59, "r2scan_rvv10_gap_without_spin_orbit_coupling_eV": 0.82, "spin_orbit_coupling_included": true, "bare_ionisation_energy_eV": 5.53, "bare_electron_affinity_eV": 3.94}, "film": {"formula": "BaSrTi2O6", "space_group": "I4mm", "lattice_lengths_A": [5.577, 5.577, 7.928], "face": "(110)", "cells_in_the_ending": 1, "outer_planes_before_relaxing": "Ti₂O₄, BaSrO₂ at 2.0 Å", "on_the_relaxed_bare_face": "each element's outermost atom lies at a depth of 0.0 Å for O, 0.1 Å for Ti, 1.8 Å for Sr and 1.9 Å for Ba", "note": "The lattice lengths are the unstrained crystal's, and the bare levels the strained film's.", "hse06_gap_eV": 3.31, "r2scan_rvv10_gap_without_spin_orbit_coupling_eV": 2.23, "spin_orbit_coupling_included": true, "bare_ionisation_energy_eV": 7.23, "bare_electron_affinity_eV": 3.93}, "fit": "1 cell of BaSrTi₂O₆(110) on 1 of InGaN₂(100), with [1-1-1] along [001], in 31.9 Å² and 106 atoms; the film is strained by +4.6% and −2.5% in the plane and −0.3% along its normal", "values": {"valence_offset_eV": -1.47, "conduction_offset_eV": 0.24, "work_of_separation_J_per_m2": 2.74, "shortest_distance_across_A": 1.97, "interface_dipole_eV": 0.23, "alignment": "straddling (type I), with the lower conduction edge in InGaN₂ and the higher valence edge in InGaN₂"}, "standard_errors": {}, "definitions": {"valence_offset_eV": "The film's valence edge less the substrate's.", "conduction_offset_eV": "The film's conduction edge less the substrate's.", "work_of_separation_J_per_m2": "The energy to part the interface into two relaxed slabs, with the film still strained.", "shortest_distance_across_A": "The shortest distance between an atom of the substrate and one of the film.", "interface_dipole_eV": "How far joining raises the film's levels against the substrate's, from where a common vacuum level puts them."}, "search": ["the learned potential PET-MAD, with D3's dispersion, relaxed 32 placings of 4 pairs of endings, and has a work of separation of 2.63 J/m² for this one", "InGaN₂ ends, before relaxing and in one cell of its face, in In₂N₂, Ga₂N₂ at 1.7 Å", "BaSrTi₂O₆ ends, before relaxing and in one cell of its face, in Ti₂O₄, BaSrO₂ at 2.0 Å", "InGaN₂'s indices are on its ordered cell's axes, and its (100) is the (11-20) face of its parent wurtzite", "BaSrTi₂O₆'s indices are on its ordered cell's axes, and its (110) is the (100) face of its parent perovskite"], "other_endings": ["in the same DFT with InGaN₂ ending in Ga₂N₂, In₂N₂ at 1.7 Å, which ranks 0.86 J/m² behind: valence offset −0.64 eV, conduction offset +1.07 eV, dipole −0.12 eV and work of separation 1.89 J/m², with a bare ionisation energy of 6.71 eV for InGaN₂ and O–Ga nearest across (its joined cell's furthest atom, of O, moved 0.51 Å)", "in the same DFT with BaSrTi₂O₆ ending in BaSrO₂, Ti₂O₄ at 2.0 Å, which ranks 0.87 J/m² behind: valence offset −1.86 eV, conduction offset −0.15 eV, dipole −3.17 eV and work of separation 1.86 J/m², with a bare ionisation energy of 4.22 eV for BaSrTi₂O₆ and O–In nearest across (its joined cell's furthest atom, of N, moved 0.23 Å; less sure, for a field in a slab)"], "bonding": "shortest distance across 1.97 Å (Ti–N, the film's atom first); contacts within 1.17 times their covalent radii and 0.7 Å of both atoms' shortest: Ti–N 6.3 per nm² at 1.97–1.98 Å, O–In 12.6 per nm² at 2.30–2.33 Å", "structure": {"cell_A": [[5.45, 0.0, 0.0], [0.0, 5.848, 0.0], [0.0, 0.0, 56.0]], "symbols": "Ga Ga N N In In N N Ga Ga N N In In N N Ga Ga N N In In N N Ga Ga N N In In N N Ga Ga N N In In N N Ga Ga N N In In N N Ga Ga N N In In N N Ba Sr O O O Ti Ti O O O Ba Sr O O O Ti Ti O O O Ba Sr O O O Ti Ti O O O Ba Sr O O O Ti Ti O O O Ba Sr O O O Ti Ti O O O", "substrate_atoms": 56, "positions_from_the_learned_potential_A": [[2.82, 3.64, 7.75], [0.09, 2.21, 7.75], [4.62, 3.78, 7.42], [1.89, 2.07, 7.42], [5.43, 4.88, 9.06], [2.7, 0.97, 9.06], [2.15, 4.76, 9.16], [4.87, 1.09, 9.16], [2.74, 3.85, 10.84], [0.01, 2.0, 10.84], [4.68, 3.78, 10.78], [1.96, 2.07, 10.79], [0.0, 4.84, 12.47], [2.73, 1.01, 12.47], [2.17, 4.77, 12.47], [4.9, 1.08, 12.47], [2.73, 3.86, 14.14], [0.01, 1.99, 14.14], [4.68, 3.76, 14.14], [1.95, 2.09, 14.14], [0.0, 4.84, 15.81], [2.73, 1.01, 15.81], [2.17, 4.77, 15.81], [4.9, 1.08, 15.81], [2.73, 3.86, 17.48], [0.01, 1.99, 17.48], [4.68, 3.76, 17.48], [1.95, 2.09, 17.48], [0.0, 4.84, 19.15], [2.73, 1.01, 19.15], [2.17, 4.77, 19.15], [4.9, 1.08, 19.15], [2.73, 3.86, 20.82], [0.01, 1.99, 20.82], [4.68, 3.76, 20.82], [1.95, 2.09, 20.82], [0.0, 4.84, 22.49], [2.73, 1.01, 22.49], [2.17, 4.77, 22.49], [4.9, 1.08, 22.49], [2.73, 3.86, 24.16], [0.01, 1.99, 24.16], [4.68, 3.76, 24.16], [1.95, 2.09, 24.16], [5.44, 4.84, 25.85], [2.71, 1.0, 25.84], [2.16, 4.77, 25.8], [4.88, 1.08, 25.8], [2.72, 3.85, 27.45], [5.43, 1.99, 27.45], [4.66, 3.77, 27.54], [1.92, 2.08, 27.52], [5.39, 4.81, 29.26], [2.65, 1.02, 29.21], [2.12, 4.77, 29.01], [4.82, 1.06, 29.0], [2.36, 1.36, 48.58], [5.08, 4.21, 48.3], [5.08, 1.6, 48.56], [2.35, 4.36, 48.57], [3.7, 2.92, 46.62], [5.08, 1.33, 46.68], [2.36, 4.24, 46.68], [3.73, 0.01, 46.69], [1.01, 2.92, 46.62], [0.98, 0.01, 46.69], [5.08, 4.3, 44.64], [2.36, 1.31, 44.65], [2.36, 4.47, 44.66], [5.08, 1.46, 44.67], [0.99, 0.04, 42.73], [2.35, 4.23, 42.72], [5.08, 1.31, 42.72], [1.02, 2.95, 42.72], [3.74, 0.03, 42.72], [3.71, 2.96, 42.71], [2.35, 1.39, 40.75], [5.08, 4.25, 40.75], [5.08, 1.51, 40.76], [2.35, 4.4, 40.76], [3.71, 2.96, 38.8], [5.08, 1.31, 38.79], [2.35, 4.24, 38.79], [3.74, 0.03, 38.79], [1.02, 2.95, 38.79], [0.99, 0.04, 38.78], [5.08, 4.31, 36.82], [2.35, 1.32, 36.82], [2.36, 4.44, 36.83], [5.08, 1.48, 36.83], [0.97, 0.01, 34.86], [2.36, 4.22, 34.86], [5.1, 1.33, 34.86], [1.03, 2.91, 34.91], [3.73, 0.03, 34.86], [3.73, 2.98, 34.87], [2.4, 1.38, 32.97], [5.13, 4.32, 33.0], [5.07, 1.57, 32.89], [2.28, 4.32, 32.89], [3.35, 2.61, 30.76], [5.21, 1.6, 30.86], [2.51, 4.25, 30.87], [4.0, 5.37, 31.03], [0.6, 3.25, 30.82], [1.23, 0.45, 30.92]], "relaxed_positions_A": [[2.82, 3.64, 7.75], [0.09, 2.21, 7.75], [4.62, 3.78, 7.42], [1.89, 2.07, 7.42], [5.43, 4.88, 9.06], [2.7, 0.97, 9.06], [2.15, 4.76, 9.16], [4.87, 1.09, 9.16], [2.74, 3.85, 10.84], [0.01, 2.0, 10.84], [4.68, 3.78, 10.78], [1.96, 2.07, 10.79], [0.0, 4.84, 12.47], [2.73, 1.01, 12.47], [2.17, 4.77, 12.47], [4.9, 1.08, 12.47], [2.73, 3.86, 14.14], [0.01, 1.99, 14.14], [4.68, 3.76, 14.14], [1.95, 2.09, 14.14], [0.0, 4.84, 15.81], [2.73, 1.01, 15.81], [2.17, 4.77, 15.81], [4.9, 1.08, 15.81], [2.73, 3.86, 17.48], [0.01, 1.99, 17.48], [4.68, 3.76, 17.48], [1.95, 2.09, 17.48], [0.0, 4.84, 19.15], [2.73, 1.01, 19.15], [2.17, 4.77, 19.15], [4.9, 1.08, 19.15], [2.73, 3.86, 20.82], [0.01, 1.99, 20.82], [4.68, 3.76, 20.82], [1.95, 2.09, 20.82], [0.0, 4.84, 22.49], [2.73, 1.01, 22.49], [2.17, 4.77, 22.49], [4.9, 1.08, 22.49], [2.73, 3.86, 24.16], [0.01, 1.99, 24.16], [4.68, 3.76, 24.16], [1.95, 2.09, 24.16], [5.44, 4.84, 25.86], [2.71, 1.0, 25.85], [2.16, 4.77, 25.81], [4.88, 1.08, 25.8], [2.71, 3.85, 27.45], [5.43, 1.99, 27.45], [4.66, 3.77, 27.54], [1.92, 2.08, 27.53], [5.39, 4.8, 29.26], [2.65, 1.04, 29.22], [2.12, 4.78, 29.02], [4.82, 1.05, 29.01], [2.36, 1.36, 48.59], [5.08, 4.21, 48.31], [5.08, 1.6, 48.57], [2.36, 4.36, 48.58], [3.7, 2.93, 46.63], [5.08, 1.33, 46.69], [2.36, 4.24, 46.69], [3.73, 0.01, 46.7], [1.01, 2.93, 46.63], [0.99, 0.01, 46.7], [5.08, 4.31, 44.65], [2.36, 1.31, 44.67], [2.36, 4.47, 44.67], [5.08, 1.47, 44.68], [0.99, 0.04, 42.74], [2.35, 4.24, 42.73], [5.08, 1.31, 42.73], [1.02, 2.95, 42.73], [3.75, 0.03, 42.74], [3.71, 2.96, 42.72], [2.36, 1.39, 40.77], [5.08, 4.25, 40.77], [5.09, 1.52, 40.77], [2.35, 4.41, 40.77], [3.71, 2.96, 38.81], [5.08, 1.31, 38.8], [2.35, 4.24, 38.8], [3.75, 0.03, 38.8], [1.02, 2.95, 38.8], [0.99, 0.04, 38.79], [5.08, 4.31, 36.84], [2.36, 1.33, 36.84], [2.36, 4.44, 36.84], [5.08, 1.48, 36.84], [0.97, 0.02, 34.87], [2.37, 4.23, 34.87], [5.1, 1.33, 34.87], [1.04, 2.92, 34.92], [3.73, 0.04, 34.87], [3.74, 2.99, 34.88], [2.4, 1.4, 32.98], [5.13, 4.31, 33.02], [5.07, 1.58, 32.9], [2.27, 4.33, 32.9], [3.35, 2.62, 30.77], [5.22, 1.59, 30.87], [2.51, 4.26, 30.88], [4.0, 5.37, 31.05], [0.61, 3.25, 30.83], [1.24, 0.46, 30.94]], "largest_force_eV_per_A": 0.009}, "notes_on_the_results": {"warnings": ["In the slab of BaSrTi₂O₆, the elements' potentials have shifted from the bulk's by amounts that differ by 0.29 eV, and their mean places its edges."]}, "run_times": ["structure search with the learned potential PET-MAD and D3 (106 atoms): 351 s on 16 vCPUs (AMD EPYC).", "r²SCAN+rVV10 potentials and edges of a bulk crystal in our DFT code, 2 runs (8 to 10 atoms): 4 to 10 s each on 16 vCPUs (AMD EPYC).", "HSE06 band edges of a bulk crystal in our DFT code, 2 runs (8 to 10 atoms): 11 to 22 s each on 16 vCPUs (AMD EPYC).", "r²SCAN+rVV10 relaxation of a slab in our DFT code, 7 runs (50 to 106 atoms): 46 to 1,197 s each on 16 vCPUs (AMD EPYC, Intel Xeon).", "r²SCAN+rVV10 single point of a slab in our DFT code, 7 runs (50 to 106 atoms): 21 to 117 s each on 16 vCPUs (AMD EPYC, Intel Xeon)."]}